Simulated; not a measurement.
{"capacitor": "A film of wurtzite Al₀.₆₇Sc₀.₃₃N (0001), 8 cation planes thick, at the polar bulk's lattice, between Zr(0001) electrodes", "model": "It's a periodic stack at 0 K, which starts as one domain with abrupt, coherent interfaces, though the search may move their outermost anions. One slab of the electrode joins the film's top to the next image's bottom, which shorts the capacitor. The cell's area is 27.6 Å², each plane has 3 of the film's cations, and the electrodes are strained onto it. The alloy is one ordered arrangement, with the same composition in every layer, and its rarer cations in zigzag chains of neighbours across the film, so its gap can differ from a random alloy's. Unless a change is named, the film starts stoichiometric, in whole bilayers. Polarisation is counted from the flat, layered form's, so it points to the metal-polar face.", "method": "Plane-wave PAW DFT in VASP 6.6.1 at 520 eV, with 6 irreducible k-points, Gaussian smearing of 0.15 eV and no spin. For each face the learned potential PET-MAD proposed structures, from a basin-hopping search of the registry and the outermost atoms' places, at one orientation of the electrode. Where it found several low ones, they were ranked by three DFT steps each, in a film of 6 cation planes whose middle was held as in the bulk. The whole stack's atoms and its third cell vector were then relaxed in r²SCAN+rVV10, with PET-MAD proposing the steps. Every other method is a single point on that structure. A barrier is the distance from the Fermi level to the film's band edge, extrapolated to its outermost cations along the straight line of the electrostatic potential at its middle's atoms, whose slope is the field. In a polar (001) fluorite that line is fitted with a tail from each face, which falls to 31% a plane, so its field is the one that the middle would have without the faces' distortions. r²SCAN+rVV10's edges are those of a crystal that repeats the film's middle, on a Γ-centred mesh and without spin–orbit coupling. Each other method's edges are those, moved by its difference from r²SCAN+rVV10 in the bulk. r²SCAN+rVV10, PBEsol, LDA and RPBE, whose gaps are too small, are each self-consistent in the whole stack, as is TASK, whose gap is wider. The values with HSE06's edges keep r²SCAN+rVV10's potential and Fermi level in the stack. Here HSE06 is also self-consistent in the whole stack, electrode included, on a coarser mesh of 2 irreducible k-points. Its difference from r²SCAN+rVV10 on that mesh is added to r²SCAN+rVV10's values on the usual one. A hybrid isn't reliable in metals, so neither HSE06 value is a reference for the other. As a second code, Quantum ESPRESSO 7.5 repeats PBEsol on the same structure and k-points, with PseudoDojo's norm-conserving pseudopotentials at 84 Ry.", "known_errors": "These ideal interfaces miss our marks against measured ones, which are rough, oxidised and full of defects. Our 52 barriers with HSE06's edges are a mean of 0.6 eV (28%) off, counting three that we couldn't calculate as wholly wrong, and their changes between electrodes 0.47 eV (94%), with 71% of signs right. In GaN the Fermi level always came out too near the valence band, by up to 1.2 eV. In our own tests, HSE06 in the whole stack differed from its edges alone by a mean of 0.15 eV, and by up to 0.7 (25%). An electrode twice as thick moved two stacks' barriers by up to 0.07 eV (3%), and Quantum ESPRESSO matched VASP's PBEsol barriers to a mean of 0.01 eV (under 1%). Faces of nearly the same energy can have very different barriers, and the search can miss a lower one. Between HfO₂, Hf₀.₅Zr₀.₅O₂ and ZrO₂ on one electrode, beyond the usual shift between those films, 30% of the barriers differed by over 0.25 eV (14% of their mean), and the worst by 2.5 eV, which can reverse the change on switching. So such a difference may come from the face that was found, and not from the film or electrode.", "numerical_checks": "The relaxation took 6 DFT points, and left a largest force of 0.016 eV/Å. A single point with spin ended with no moment over 0.05 µB. A finer k-mesh moves PBEsol's barriers by up to 0.018 eV (0.6% of its gap), and the voltage across the film from 0.058 to 0.073 V (by 27%).", "doubts": ["Some of these results are doubtful; see the notes after them."], "the_film's_bulk": {"lattice": "stress-free", "atoms_in_its_cell": 12, "that_cell's_r²SCAN+rVV10_edges_A": [5.636, 5.657, 4.96], "angles_deg": [90.0, 90.0, 119.9], "gaps_eV": {"r²SCAN+rVV10": 3.28, "PBEsol": 2.8, "LDA": 2.75, "RPBE": 2.94, "TASK": 3.93, "HSE06": 4.2}, "the_polar_phase's_r²SCAN+rVV10_polarisation_across_the_film_uC_per_cm2": 106.3, "its_PBEsol_optical_permittivity": 5.7}, "the_electrodes": {"crystal": "hcp Zr", "face": "Zr(0001)", "r²SCAN+rVV10_bulk_a_b_c_A": [3.236, 3.236, 5.14], "principal_strains_to_fit_the_film_percent": [1.1, 0.6], "atomic_planes": 4, "atoms_in_its_first_plane": {"Zr": 3}}, "outcome_polarised_upwards": "It stays polar, with 100% of the bulk's polarisation across its middle.", "barriers_at_the_bottom_and_top_eV": {"HSE06's edges on r²SCAN+rVV10's line-up": {"for_electrons": [0.65, 0.68], "for_holes": [3.5, 3.47]}, "r²SCAN+rVV10": {"for_electrons": [0.31, 0.34], "for_holes": [2.92, 2.9]}, "PBEsol": {"for_electrons": [0.16, 0.22], "for_holes": [2.58, 2.53]}, "LDA": {"for_electrons": [0.14, 0.2], "for_holes": [2.56, 2.5]}, "RPBE": {"for_electrons": [0.24, 0.29], "for_holes": [2.65, 2.6]}, "TASK": {"for_electrons": [0.51, 0.52], "for_holes": [3.37, 3.36]}, "HSE06 in the whole stack": {"for_electrons": [0.53, 0.59], "for_holes": [3.62, 3.56]}, "PBEsol in Quantum ESPRESSO": {"for_electrons": [0.17, 0.23], "for_holes": [2.59, 2.53]}}, "upward_field_in_the_film_MV_per_cm": {"r²SCAN+rVV10": 0.2, "PBEsol": 0.3, "LDA": 0.3, "RPBE": 0.3, "TASK": 0.1, "HSE06 in the whole stack": 0.3, "PBEsol in Quantum ESPRESSO": 0.3}, "barriers_on_the_coarser_mesh_eV": {"r²SCAN+rVV10": {"for_electrons": [0.34, 0.39], "for_holes": [2.9, 2.84]}, "HSE06": {"for_electrons": [0.56, 0.64], "for_holes": [3.59, 3.51]}}, "notes_on_the_results": {"doubts": ["In this stack, the bottom face reacted in the search and isn't abrupt, as the electrode took 1 of the film's N in each cell, against 3 of its cations in a plane.", "In this stack, the top face reacted in the search and isn't abrupt, as the electrode took 1 of the film's N in each cell, against 3 of its cations in a plane.", "In this stack, in PBEsol, LDA and RPBE a band edge at a face is within 0.3 eV of the Fermi level or past it, which may pin those methods there."]}, "run_times": ["search for an interface's structure with the learned potential PET-MAD, 2 runs (36 atoms): 132 to 156 s each on 32 vCPUs (AMD EPYC).", "first relaxation of a capacitor with the learned potential PET-MAD, 3 runs (48 to 60 atoms): 11 to 13 s each on 8 vCPUs (AMD EPYC, Intel Xeon).", "PBEsol single points of a capacitor, and of a crystal that repeats its film's middle, in Quantum ESPRESSO (60 atoms): 771 s on 32 vCPUs (AMD EPYC)."]}